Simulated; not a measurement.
{"series": "Nb clusters on bare β-Si₃N₄(0001)", "what_changes": "the number of atoms", "about": "These values are gathered from the members' own records, and the series may have further members that aren't given here. A pair of members is compared in the methods that have both. The methods disagree on it if two put it in opposite orders, each by more than any stated margin, and it's otherwise too close to tell if one is within that margin. Signs are counted likewise. A percentage is null where the mean size is within the margin. Agreement between methods doesn't show that they're right.", "quantities": [{"quantity": "heaped less flat, for the whole cluster (positive if flat is lower), in eV", "methods_and_checks": ["Slab DFT in our DFT code, on the lowest flat and heaped clusters that a search with learned potentials and DFT found. Each semilocal method relaxed those, and any hybrid's or VASP's values are single points. A positive binding is a gain. One that breaks or much stretches a bond of the slab counts as reacted, and is used only where no other was found, or where most clusters react. A cluster is heaped if an atom sits on top of others, or stands over 1.2 Å above one and clearly further from the slab, so an upright one counts. Any other is called flat, and can be tilted, puckered or even three-dimensional. Either may be a saddle. This method missed our own marks against measurements. In r²SCAN+rVV10, dimers' binding on metals had a median error of 47% (0.09 eV; always guessing the measured median gives 34%), too strong in 6 of 14, with the right sign in 10 of 11 changes over 0.1 eV. Lone atoms' binding, nearly all on metals, had a median error of 26% (0.53 eV; always guessing the measured median gives 15%), too strong in 21 of 26, with the right sign in 48 of 62 changes over 0.1 eV. Whether the flat cluster of six is the lower gave the observed wetting in 50 of 59 pairs, and wrongly said 'wets' in 9 and 'does not wet' in 0, while guessing that metals alone are wetted gets 50. No nitride, silica or passivated face was among these. The search can miss a form's lowest cluster, and the slab, its mesh or a sheet's cell can be too small. A search of twice the effort from another seed, on 25 random pairs whose surface mostly stays intact, ended over 0.1 eV lower for 8 of 129 structures and as much higher for 1 (by at most 1.2 eV, or 11% of that one's binding against free atoms). It found 6 forms that the first hadn't, and missed 3. With a denser mesh (and a metal one layer thicker) or a wider sheet, the binding per atom of 12 clusters of four against free atoms moved by at most 0.09 eV (2%). Heaped less flat moved by at most 0.11 eV (10% of its mean size), but for one case whose new search missed the lowest heap, by 2.0 eV."], "members": [{"member": "2 atoms", "note": "Its flat form's atoms differ in height by 1.2 Å, so that form isn't a level layer. Its heaped form reaches 1.4 Å deeper than the flat one, into the surface or a hollow of it, and so isn't a mound on top. Its own record lists doubts.", "r²SCAN+rVV10": -0.18, "HSE06+D3(BJ)": -0.34}, {"member": "4 atoms", "note": "Its heaped form reaches 1.5 Å deeper than the flat one, into the surface or a hollow of it, and so isn't a mound on top. Its own record lists doubts.", "r²SCAN+rVV10": -0.32, "PBEsol": -0.97, "HSE06+D3(BJ)": -0.62}, {"member": "5 atoms", "note": "Its flat form's atoms differ in height by 1.0 Å, so that form isn't a level layer. Its heaped form reaches 1.4 Å deeper than the flat one, into the surface or a hollow of it, and so isn't a mound on top. Its own record lists doubts.", "r²SCAN+rVV10": 0.54}, {"member": "6 atoms", "note": "Its flat form's atoms differ in height by 0.9 Å, so that form isn't a level layer. Its heaped form reaches 1.4 Å deeper than the flat one, into the surface or a hollow of it, and so isn't a mound on top. Its own record lists doubts.", "r²SCAN+rVV10": -0.04, "rev-vdW-DF2": -0.34, "HSE06+D3(BJ)": -0.27}], "agreement": {"margin": 0.05, "all methods": {"on_each_member's_sign": {"agree": 2, "disagree": 0, "too_close_to_tell": 1}, "on_each_pair's_order": {"agree": 3, "disagree": 0}}, "HSE06+D3(BJ) against r²SCAN+rVV10": {"on_each_member's_sign": {"agree": 2, "disagree": 0, "too_close_to_tell": 1}, "on_each_pair's_order": {"agree": 3, "disagree": 0}, "mean_difference": -0.23, "mean_absolute_difference_as_percent_of_the_mean_size": 127.8, "mean_absolute_difference_in_changes_between_members_as_percent_of_their_mean_size": 50.0}}}, {"quantity": "binding of the last atom, against a lone adatom, in eV", "methods_and_checks": ["Slab DFT in our DFT code, on the lowest flat and heaped clusters that a search with learned potentials and DFT found. Each semilocal method relaxed those, and any hybrid's or VASP's values are single points. A positive binding is a gain. One that breaks or much stretches a bond of the slab counts as reacted, and is used only where no other was found, or where most clusters react. A cluster is heaped if an atom sits on top of others, or stands over 1.2 Å above one and clearly further from the slab, so an upright one counts. Any other is called flat, and can be tilted, puckered or even three-dimensional. Either may be a saddle. This method missed our own marks against measurements. In r²SCAN+rVV10, dimers' binding on metals had a median error of 47% (0.09 eV; always guessing the measured median gives 34%), too strong in 6 of 14, with the right sign in 10 of 11 changes over 0.1 eV. Lone atoms' binding, nearly all on metals, had a median error of 26% (0.53 eV; always guessing the measured median gives 15%), too strong in 21 of 26, with the right sign in 48 of 62 changes over 0.1 eV. Whether the flat cluster of six is the lower gave the observed wetting in 50 of 59 pairs, and wrongly said 'wets' in 9 and 'does not wet' in 0, while guessing that metals alone are wetted gets 50. No nitride, silica or passivated face was among these. The search can miss a form's lowest cluster, and the slab, its mesh or a sheet's cell can be too small. A search of twice the effort from another seed, on 25 random pairs whose surface mostly stays intact, ended over 0.1 eV lower for 8 of 129 structures and as much higher for 1 (by at most 1.2 eV, or 11% of that one's binding against free atoms). It found 6 forms that the first hadn't, and missed 3. With a denser mesh (and a metal one layer thicker) or a wider sheet, the binding per atom of 12 clusters of four against free atoms moved by at most 0.09 eV (2%). Heaped less flat moved by at most 0.11 eV (10% of its mean size), but for one case whose new search missed the lowest heap, by 2.0 eV."], "members": [{"member": "2 atoms", "note": "Its flat form's atoms differ in height by 1.2 Å, so that form isn't a level layer. Its heaped form reaches 1.4 Å deeper than the flat one, into the surface or a hollow of it, and so isn't a mound on top. Its own record lists doubts.", "r²SCAN+rVV10": -0.69, "HSE06+D3(BJ)": -0.24}, {"member": "4 atoms", "note": "Its heaped form reaches 1.5 Å deeper than the flat one, into the surface or a hollow of it, and so isn't a mound on top. Its own record lists doubts.", "r²SCAN+rVV10": 0.07, "PBEsol": 0.65, "rev-vdW-DF2": 0.3}, {"member": "5 atoms", "note": "Its flat form's atoms differ in height by 1.0 Å, so that form isn't a level layer. Its heaped form reaches 1.4 Å deeper than the flat one, into the surface or a hollow of it, and so isn't a mound on top. Its own record lists doubts.", "r²SCAN+rVV10": -0.78, "PBEsol": -1.11, "rev-vdW-DF2": -0.91}, {"member": "6 atoms", "note": "Its flat form's atoms differ in height by 0.9 Å, so that form isn't a level layer. Its heaped form reaches 1.4 Å deeper than the flat one, into the surface or a hollow of it, and so isn't a mound on top. Its own record lists doubts.", "r²SCAN+rVV10": -1.34, "rev-vdW-DF2": -1.25}], "agreement": {"margin": 0.05, "all methods": {"on_each_member's_sign": {"agree": 4, "disagree": 0}, "on_each_pair's_order": {"agree": 3, "disagree": 0}}, "rev-vdW-DF2 against r²SCAN+rVV10": {"on_each_member's_sign": {"agree": 3, "disagree": 0}, "on_each_pair's_order": {"agree": 3, "disagree": 0}, "mean_difference": 0.0633, "mean_absolute_difference_as_percent_of_the_mean_size": 20.5, "mean_absolute_difference_in_changes_between_members_as_percent_of_their_mean_size": 25.5}, "PBEsol against r²SCAN+rVV10": {"on_each_member's_sign": {"agree": 2, "disagree": 0}, "on_each_pair's_order": {"agree": 1, "disagree": 0}, "mean_difference": 0.125, "mean_absolute_difference_as_percent_of_the_mean_size": 107.1, "mean_absolute_difference_in_changes_between_members_as_percent_of_their_mean_size": 107.1}}}, {"quantity": "energy per atom over the bulk metal, in eV", "methods_and_checks": ["Slab DFT in our DFT code, on the lowest flat and heaped clusters that a search with learned potentials and DFT found. Each semilocal method relaxed those, and any hybrid's or VASP's values are single points. A positive binding is a gain. One that breaks or much stretches a bond of the slab counts as reacted, and is used only where no other was found, or where most clusters react. A cluster is heaped if an atom sits on top of others, or stands over 1.2 Å above one and clearly further from the slab, so an upright one counts. Any other is called flat, and can be tilted, puckered or even three-dimensional. Either may be a saddle. This method missed our own marks against measurements. In r²SCAN+rVV10, dimers' binding on metals had a median error of 47% (0.09 eV; always guessing the measured median gives 34%), too strong in 6 of 14, with the right sign in 10 of 11 changes over 0.1 eV. Lone atoms' binding, nearly all on metals, had a median error of 26% (0.53 eV; always guessing the measured median gives 15%), too strong in 21 of 26, with the right sign in 48 of 62 changes over 0.1 eV. Whether the flat cluster of six is the lower gave the observed wetting in 50 of 59 pairs, and wrongly said 'wets' in 9 and 'does not wet' in 0, while guessing that metals alone are wetted gets 50. No nitride, silica or passivated face was among these. The search can miss a form's lowest cluster, and the slab, its mesh or a sheet's cell can be too small. A search of twice the effort from another seed, on 25 random pairs whose surface mostly stays intact, ended over 0.1 eV lower for 8 of 129 structures and as much higher for 1 (by at most 1.2 eV, or 11% of that one's binding against free atoms). It found 6 forms that the first hadn't, and missed 3. With a denser mesh (and a metal one layer thicker) or a wider sheet, the binding per atom of 12 clusters of four against free atoms moved by at most 0.09 eV (2%). Heaped less flat moved by at most 0.11 eV (10% of its mean size), but for one case whose new search missed the lowest heap, by 2.0 eV."], "members": [{"member": "2 atoms", "note": "Its flat form's atoms differ in height by 1.2 Å, so that form isn't a level layer. Its heaped form reaches 1.4 Å deeper than the flat one, into the surface or a hollow of it, and so isn't a mound on top. Its own record lists doubts.", "r²SCAN+rVV10": 0.15}, {"member": "3 atoms", "note": "Its own record lists doubts.", "r²SCAN+rVV10": 0.25, "PBEsol": 0.38, "rev-vdW-DF2": 0.29}, {"member": "4 atoms", "note": "Its heaped form reaches 1.5 Å deeper than the flat one, into the surface or a hollow of it, and so isn't a mound on top. Its own record lists doubts.", "r²SCAN+rVV10": 0.12, "PBEsol": 0.12, "rev-vdW-DF2": 0.13}, {"member": "5 atoms", "note": "Its flat form's atoms differ in height by 1.0 Å, so that form isn't a level layer. Its heaped form reaches 1.4 Å deeper than the flat one, into the surface or a hollow of it, and so isn't a mound on top. Its own record lists doubts.", "r²SCAN+rVV10": 0.21, "PBEsol": 0.31, "rev-vdW-DF2": 0.27}, {"member": "6 atoms", "note": "Its flat form's atoms differ in height by 0.9 Å, so that form isn't a level layer. Its heaped form reaches 1.4 Å deeper than the flat one, into the surface or a hollow of it, and so isn't a mound on top. Its own record lists doubts.", "r²SCAN+rVV10": 0.37, "rev-vdW-DF2": 0.42}], "agreement": {"margin": 0.04, "all methods": {"on_each_member's_sign": {"agree": 4, "disagree": 0}, "on_each_pair's_order": {"agree": 5, "disagree": 0, "too_close_to_tell": 1}}, "rev-vdW-DF2 against r²SCAN+rVV10": {"on_each_member's_sign": {"agree": 4, "disagree": 0}, "on_each_pair's_order": {"agree": 5, "disagree": 0, "too_close_to_tell": 1}, "mean_difference": 0.04, "mean_absolute_difference_as_percent_of_the_mean_size": 16.8, "mean_absolute_difference_in_changes_between_members_as_percent_of_their_mean_size": 20.3}, "PBEsol against r²SCAN+rVV10": {"on_each_member's_sign": {"agree": 3, "disagree": 0}, "on_each_pair's_order": {"agree": 2, "disagree": 0, "too_close_to_tell": 1}, "mean_difference": 0.0767, "mean_absolute_difference_as_percent_of_the_mean_size": 39.7, "mean_absolute_difference_in_changes_between_members_as_percent_of_their_mean_size": 100.0}}}]}